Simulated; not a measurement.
{"material": "Fddd SrN₆(011) on Fm-3m RbF(100)", "family": "junctions of semiconductors and insulators", "design": {"substrate": "RbF", "film": "SrN6", "fit": 1}, "method": "One abrupt interface between two stoichiometric slabs in vacuum, at 0 K, with the film strained to the substrate. Indices are on the axes of each space group's standard setting. Each crystal was relaxed beforehand in r²SCAN+rVV10 in VASP. The learned potential PET-MAD ranked its faces and endings, and with D3 chose the arrangement, and but for magnetic metals and some other magnets set the film's thinning and inner displacements and each slab's far face, which DFT holds as they are. r²SCAN+rVV10 in our DFT code (PAW, 480 eV, dipole correction) relaxed up to 6 Å on each side of the interface, and the same atoms of each slab alone, for up to three pairs of endings. The values are those of the pair with the highest work of separation less the cost of its two cuts, which is the potential's less what the bare slabs gain in DFT. Band edges are those of the unstrained bulk crystals in HSE06, plus any spin–orbit shift from r²SCAN in VASP, lined up by the atoms' potentials in each slab's middle, and followed to the interface along any field there.", "check_against_measurements": {"summary": "The valence offsets were compared with published measurements on 103 pairs, whatever face was measured, and the conduction offsets on 40, many of them derived from measured gaps. They were 0.91 and 0.93 eV off (root mean square). Half of the valence offsets were within 0.38 eV, but 19 missed by over 1 eV, and the worst by 3.9 eV. Sorted afterwards, those with a face that is said to be made neutral by a partly filled plane, or with a warning of a field, did no better than predicting no change, and those with a gap of over 6 eV were about 1.2 eV off. The work and the dipole are unchecked. About a fifth of the library was added after this comparison: most of its magnets, ordered alloys and semimetals, every crystal of over 24 atoms, and those with Pr, Nd or a noble gas.", "properties": {"valence offset": {"bar": "missed, with a mean error in a change of 0.92 eV, against a bar of 0.35 and 1.76 for predicting no change", "least_change_taken_as_resolved": "0.95 eV"}, "conduction offset": {"bar": "missed, with a mean error in a change of 0.70 eV, against a bar of 0.35 and 1.42 for predicting no change", "least_change_taken_as_resolved": "0.95 eV"}}}, "known_limit": "Our DFT code often warns that a k-mesh, which is shifted off Γ, lacks the crystal's symmetry. For 107 bulk crystals with that warning, the HSE06 gaps were within 0.1 eV of VASP's. Its effect on the slabs is untested.", "warnings": ["Nothing tests how far the two crystals would react in time, or whether this interface could be grown. Other faces, endings or oxygen contents can give very different values."], "caution": "Some of these results are doubtful; see the notes after them.", "substrate": {"formula": "RbF", "space_group": "Fm-3m", "lattice_lengths_A": [5.588, 5.588, 5.588], "face": "(100)", "cells_in_the_ending": 1, "outer_planes_before_relaxing": "RbF, RbF at 2.8 Å", "on_the_relaxed_bare_face": "each element's outermost atom lies at a depth of 0.0 Å for Rb and 0.1 Å for F", "hse06_gap_eV": 7.74, "r2scan_rvv10_gap_without_spin_orbit_coupling_eV": 6.35, "spin_orbit_coupling_included": true, "bare_ionisation_energy_eV": 7.3, "bare_electron_affinity_eV": -0.44}, "film": {"formula": "SrN6", "space_group": "Fddd", "lattice_lengths_A": [6.105, 11.567, 11.611], "face": "(011)", "cells_in_the_ending": 1, "outer_planes_before_relaxing": "N₂, N₂ at 0.5 Å, N₂ at 1.1 Å, Sr₂ at 1.6 Å", "on_the_relaxed_bare_face": "each element's outermost atom lies at a depth of 0.0 Å for N and 1.6 Å for Sr", "note": "The lattice lengths are the unstrained crystal's, and the bare levels the strained film's.", "hse06_gap_eV": 4.91, "r2scan_rvv10_gap_without_spin_orbit_coupling_eV": 4.04, "spin_orbit_coupling_included": true, "bare_ionisation_energy_eV": 7.41, "bare_electron_affinity_eV": 2.5}, "fit": "2 cells of SrN₆(011) on 6 of RbF(100), with [01-1] along [011], in 93.7 Å² and 224 atoms; the film is strained by −2.9% and −3.6% in the plane and +5.7% along its normal", "values": {"valence_offset_eV": 1.04, "conduction_offset_eV": -1.79, "work_of_separation_J_per_m2": 0.25, "shortest_distance_across_A": 2.37, "interface_dipole_eV": 1.15, "alignment": "straddling (type I), with the lower conduction edge in SrN₆ and the higher valence edge in SrN₆"}, "standard_errors": {}, "definitions": {"valence_offset_eV": "The film's valence edge less the substrate's.", "conduction_offset_eV": "The film's conduction edge less the substrate's.", "work_of_separation_J_per_m2": "The energy to part the interface into two relaxed slabs, with the film still strained.", "shortest_distance_across_A": "The shortest distance between an atom of the substrate and one of the film.", "interface_dipole_eV": "How far joining raises the film's levels against the substrate's, from where a common vacuum level puts them."}, "search": ["the learned potential PET-MAD, with D3's dispersion, relaxed 32 placings, and has a work of separation of 0.21 J/m² for this one", "RbF ends, before relaxing and in one cell of its face, in RbF, RbF at 2.8 Å", "SrN₆ ends, before relaxing and in one cell of its face, in N₂, N₂ at 0.5 Å, N₂ at 1.1 Å, Sr₂ at 1.6 Å"], "other_endings": [], "bonding": "shortest distance across 2.37 Å (Sr–F, the film's atom first); contacts within 1.17 times their covalent radii and 0.7 Å of both atoms' shortest: Sr–F 1.1 per nm² at 2.37 Å, N–Rb 11.7 per nm² at 3.09–3.39 Å", "structure": {"cell_A": [[7.903, 0.0, 0.0], [0.0, 11.854, 0.0], [0.0, 0.0, 53.76]], "symbols": "Rb F Rb F Rb F Rb F Rb F Rb F Rb F Rb F Rb F Rb F Rb F Rb F Rb F Rb F Rb F Rb F Rb F Rb F Rb F Rb F Rb F Rb F Rb F Rb F Rb F Rb F Rb F Rb F Rb F Rb F Rb F Rb F Rb F Rb F Rb F Rb F Rb F Rb F Rb F Rb F Rb F Rb F N N N N N N Sr Sr N N N N N N N N N N N N Sr Sr N N N N N N N N N N N N Sr Sr N N N N N N N N N N N N Sr Sr N N N N N N N N N N N N Sr Sr N N N N N N N N N N N N Sr Sr N N N N N N N N N N N N Sr Sr N N N N N N N N N N N N Sr Sr N N N N N N N N N N N N Sr Sr N N N N N N N N N N N N Sr Sr N N N N N N", "substrate_atoms": 84, "positions_from_the_learned_potential_A": [[3.95, 3.95, 7.0], [1.98, 1.98, 7.05], [1.99, 1.98, 9.8], [0.0, 3.96, 9.77], [0.0, 0.0, 12.6], [1.98, 1.98, 12.6], [1.98, 1.98, 15.39], [3.95, 0.0, 15.39], [0.0, 0.0, 18.18], [1.98, 1.98, 18.18], [1.99, 1.98, 20.96], [0.02, 11.84, 20.93], [0.02, 11.84, 23.76], [2.01, 1.93, 23.6], [3.95, 7.9, 7.0], [1.98, 5.93, 7.05], [1.99, 5.94, 9.8], [0.0, 7.91, 9.77], [0.0, 3.95, 12.6], [1.98, 5.93, 12.6], [1.98, 5.93, 15.39], [3.95, 3.95, 15.39], [0.0, 3.95, 18.18], [1.98, 5.93, 18.18], [1.99, 5.91, 21.07], [0.01, 3.96, 20.99], [0.04, 3.91, 23.9], [2.0, 5.89, 23.83], [3.95, 0.0, 7.0], [1.98, 9.88, 7.05], [1.99, 9.89, 9.8], [0.0, 0.0, 9.77], [0.0, 7.9, 12.6], [1.98, 9.88, 12.6], [1.98, 9.88, 15.39], [3.95, 7.9, 15.39], [0.0, 7.9, 18.18], [1.98, 9.88, 18.18], [2.0, 9.86, 20.98], [0.03, 7.88, 20.99], [0.06, 7.92, 23.87], [2.01, 9.91, 23.66], [0.0, 3.95, 7.0], [5.93, 1.98, 7.05], [5.94, 1.98, 9.8], [3.95, 3.96, 9.77], [3.95, 0.0, 12.6], [5.93, 1.98, 12.6], [5.93, 1.98, 15.39], [7.9, 0.0, 15.39], [3.95, 0.0, 18.18], [5.93, 1.98, 18.18], [5.95, 1.97, 20.98], [3.97, 11.85, 20.93], [3.97, 11.84, 23.76], [5.97, 1.92, 23.65], [0.0, 7.9, 7.0], [5.93, 5.93, 7.05], [5.94, 5.94, 9.8], [3.95, 7.91, 9.77], [3.95, 3.95, 12.6], [5.93, 5.93, 12.6], [5.93, 5.93, 15.39], [7.9, 3.95, 15.39], [3.95, 3.95, 18.18], [5.93, 5.93, 18.18], [5.95, 5.92, 21.07], [3.98, 3.96, 20.99], [4.01, 3.9, 23.87], [5.96, 5.93, 23.85], [0.0, 0.0, 7.0], [5.93, 9.88, 7.05], [5.94, 9.89, 9.8], [3.95, 0.0, 9.77], [3.95, 7.9, 12.6], [5.93, 9.88, 12.6], [5.93, 9.88, 15.39], [7.9, 7.9, 15.39], [3.95, 7.9, 18.18], [5.93, 9.88, 18.18], [5.94, 9.86, 20.97], [3.96, 7.88, 20.99], [3.99, 7.91, 23.9], [5.96, 9.9, 23.62], [1.17, 2.75, 46.76], [5.07, 3.16, 46.76], [0.63, 3.7, 46.38], [4.56, 8.11, 46.4], [0.11, 4.69, 45.98], [4.07, 7.1, 46.02], [1.61, 6.67, 45.17], [5.56, 5.14, 45.16], [7.01, 7.3, 44.7], [3.06, 4.54, 44.66], [6.46, 8.13, 44.09], [2.58, 3.66, 44.07], [5.89, 3.04, 43.5], [2.08, 2.77, 43.51], [5.15, 5.76, 42.59], [1.11, 6.05, 42.62], [4.63, 6.57, 41.93], [0.55, 5.21, 42.03], [4.16, 7.36, 41.21], [0.01, 4.39, 41.4], [5.51, 3.64, 40.9], [1.59, 8.12, 40.98], [2.94, 4.41, 40.69], [7.09, 7.38, 40.48], [2.61, 5.14, 39.82], [6.52, 6.58, 39.83], [2.28, 5.89, 39.0], [5.92, 5.77, 39.22], [0.87, 2.92, 38.57], [5.16, 3.03, 38.33], [0.54, 3.67, 37.74], [4.55, 8.15, 37.72], [0.22, 4.39, 36.88], [3.98, 7.35, 37.08], [1.57, 6.61, 36.57], [5.56, 5.15, 36.65], [6.91, 7.37, 36.36], [3.15, 4.42, 36.15], [6.58, 8.1, 35.49], [2.58, 3.61, 35.5], [6.25, 2.93, 34.67], [1.98, 2.81, 34.89], [4.83, 5.88, 34.24], [1.22, 5.99, 34.0], [4.51, 6.63, 33.41], [0.61, 5.19, 33.39], [4.19, 7.36, 32.55], [0.04, 4.39, 32.75], [5.54, 3.64, 32.24], [1.62, 8.12, 32.32], [3.08, 4.32, 31.83], [7.09, 7.47, 31.74], [2.56, 5.16, 31.21], [6.58, 6.6, 31.15], [2.01, 6.02, 30.64], [6.05, 5.72, 30.59], [1.19, 2.76, 29.7], [5.13, 3.04, 29.65], [0.68, 3.64, 29.13], [4.58, 8.1, 29.13], [0.19, 4.52, 28.53], [4.12, 7.19, 28.56], [1.64, 6.64, 28.05], [5.6, 5.1, 28.03], [7.11, 7.08, 27.22], [3.16, 4.67, 27.19], [6.56, 2.1, 26.72], [2.55, 3.71, 26.87], [6.08, 3.12, 26.45], [1.94, 2.77, 26.55], [1.17, 8.68, 46.76], [5.07, 9.09, 46.76], [0.63, 9.63, 46.38], [4.56, 2.18, 46.4], [0.11, 10.62, 45.98], [4.07, 1.18, 46.02], [1.61, 0.74, 45.17], [5.56, 11.07, 45.16], [7.01, 1.38, 44.7], [3.06, 10.47, 44.66], [6.46, 2.21, 44.09], [2.58, 9.59, 44.07], [5.89, 8.97, 43.5], [2.08, 8.7, 43.51], [5.15, 11.69, 42.59], [1.11, 0.12, 42.62], [4.63, 0.64, 41.93], [0.55, 11.14, 42.03], [4.16, 1.43, 41.21], [0.01, 10.31, 41.4], [5.51, 9.57, 40.9], [1.59, 2.19, 40.98], [2.94, 10.34, 40.69], [7.09, 1.45, 40.48], [2.61, 11.06, 39.82], [6.52, 0.65, 39.83], [2.28, 11.82, 39.0], [5.92, 11.7, 39.22], [0.87, 8.85, 38.57], [5.16, 8.95, 38.33], [0.54, 9.59, 37.74], [4.55, 2.22, 37.72], [0.22, 10.32, 36.88], [3.98, 1.42, 37.08], [1.57, 0.68, 36.57], [5.56, 11.08, 36.65], [6.91, 1.44, 36.36], [3.15, 10.34, 36.15], [6.58, 2.17, 35.49], [2.58, 9.54, 35.5], [6.25, 8.85, 34.67], [1.98, 8.73, 34.89], [4.83, 11.81, 34.24], [1.22, 0.06, 34.0], [4.51, 0.7, 33.41], [0.61, 11.11, 33.39], [4.19, 1.43, 32.55], [0.04, 10.31, 32.75], [5.54, 9.57, 32.24], [1.62, 2.19, 32.32], [3.08, 10.26, 31.86], [7.08, 1.52, 31.77], [2.56, 11.09, 31.21], [6.58, 0.67, 31.15], [2.02, 0.07, 30.61], [6.04, 11.67, 30.56], [1.25, 8.73, 29.67], [5.06, 9.02, 29.68], [0.69, 9.57, 29.08], [4.6, 2.18, 29.07], [0.15, 10.4, 28.45], [4.09, 1.31, 28.47], [1.58, 0.71, 28.05], [5.54, 11.03, 28.03], [7.05, 1.06, 27.0], [3.09, 10.69, 26.98], [6.5, 8.03, 26.88], [2.61, 9.65, 26.71], [5.88, 8.95, 26.53], [2.14, 8.62, 26.46]], "relaxed_positions_A": [[3.95, 3.95, 7.0], [1.98, 1.98, 7.05], [1.99, 1.98, 9.8], [0.0, 3.96, 9.77], [0.0, 0.0, 12.6], [1.98, 1.98, 12.6], [1.98, 1.98, 15.39], [3.95, 0.0, 15.39], [0.0, 0.0, 18.18], [1.98, 1.98, 18.18], [1.98, 1.97, 20.94], [0.02, 11.82, 20.95], [0.01, 11.79, 23.76], [1.99, 1.87, 23.57], [3.95, 7.9, 7.0], [1.98, 5.93, 7.05], [1.99, 5.94, 9.8], [0.0, 7.91, 9.77], [0.0, 3.95, 12.6], [1.98, 5.93, 12.6], [1.98, 5.93, 15.39], [3.95, 3.95, 15.39], [0.0, 3.95, 18.18], [1.98, 5.93, 18.18], [1.98, 5.9, 21.09], [-0.03, 3.97, 21.07], [0.05, 3.78, 23.94], [1.93, 5.86, 23.88], [3.95, 0.0, 7.0], [1.98, 9.88, 7.05], [1.99, 9.89, 9.8], [0.0, 0.0, 9.77], [0.0, 7.9, 12.6], [1.98, 9.88, 12.6], [1.98, 9.88, 15.39], [3.95, 7.9, 15.39], [0.0, 7.9, 18.18], [1.98, 9.88, 18.18], [1.99, 9.83, 20.98], [-0.02, 7.83, 21.08], [0.06, 7.96, 23.97], [2.0, 9.85, 23.66], [0.0, 3.95, 7.0], [5.93, 1.98, 7.05], [5.94, 1.98, 9.8], [3.95, 3.96, 9.77], [3.95, 0.0, 12.6], [5.93, 1.98, 12.6], [5.93, 1.98, 15.39], [7.9, 0.0, 15.39], [3.95, 0.0, 18.18], [5.93, 1.98, 18.18], [5.93, 1.93, 20.95], [3.94, 11.82, 20.95], [3.97, 11.79, 23.76], [5.94, 1.88, 23.61], [0.0, 7.9, 7.0], [5.93, 5.93, 7.05], [5.94, 5.94, 9.8], [3.95, 7.91, 9.77], [3.95, 3.95, 12.6], [5.93, 5.93, 12.6], [5.93, 5.93, 15.39], [7.9, 3.95, 15.39], [3.95, 3.95, 18.18], [5.93, 5.93, 18.18], [5.94, 5.91, 20.94], [4.0, 3.98, 21.06], [3.94, 3.8, 23.93], [5.72, 5.81, 25.16], [0.0, 0.0, 7.0], [5.93, 9.88, 7.05], [5.94, 9.89, 9.8], [3.95, 0.0, 9.77], [3.95, 7.9, 12.6], [5.93, 9.88, 12.6], [5.93, 9.88, 15.39], [7.9, 7.9, 15.39], [3.95, 7.9, 18.18], [5.93, 9.88, 18.18], [5.93, 9.85, 20.94], [3.98, 7.82, 21.06], [3.98, 7.89, 23.96], [5.96, 9.83, 23.57], [1.21, 2.8, 46.57], [5.11, 3.21, 46.58], [0.67, 3.76, 46.2], [4.6, 8.16, 46.22], [0.15, 4.74, 45.79], [4.11, 7.16, 45.83], [1.65, 6.72, 44.99], [5.6, 5.19, 44.97], [7.05, 7.36, 44.51], [3.1, 4.6, 44.47], [6.5, 8.19, 43.9], [2.62, 3.71, 43.88], [5.93, 3.09, 43.31], [2.12, 2.82, 43.32], [5.19, 5.81, 42.4], [1.15, 6.1, 42.44], [4.67, 6.62, 41.74], [0.59, 5.26, 41.85], [4.2, 7.41, 41.02], [0.05, 4.44, 41.22], [5.55, 3.7, 40.71], [1.63, 8.17, 40.79], [2.98, 4.46, 40.5], [7.13, 7.43, 40.29], [2.65, 5.19, 39.64], [6.56, 6.63, 39.64], [2.32, 5.94, 38.81], [5.96, 5.82, 39.03], [0.91, 2.97, 38.38], [5.2, 3.08, 38.14], [0.58, 3.72, 37.55], [4.59, 8.2, 37.53], [0.26, 4.45, 36.69], [4.02, 7.4, 36.89], [1.61, 6.66, 36.38], [5.6, 5.21, 36.46], [6.95, 7.42, 36.17], [3.19, 4.47, 35.96], [6.62, 8.15, 35.31], [2.62, 3.66, 35.31], [6.29, 2.98, 34.48], [2.02, 2.86, 34.7], [4.88, 5.94, 34.05], [1.26, 6.04, 33.81], [4.55, 6.68, 33.22], [0.65, 5.24, 33.2], [4.23, 7.41, 32.36], [0.08, 4.44, 32.56], [5.58, 3.7, 32.05], [1.66, 8.17, 32.13], [3.14, 4.35, 31.64], [7.15, 7.55, 31.5], [2.59, 5.19, 31.05], [6.65, 6.66, 30.92], [2.0, 6.04, 30.49], [6.13, 5.77, 30.37], [1.06, 2.84, 29.56], [5.19, 3.12, 29.43], [0.58, 3.7, 28.93], [4.55, 8.11, 29.01], [0.12, 4.55, 28.27], [4.13, 7.18, 28.44], [1.66, 6.65, 27.97], [5.63, 5.25, 27.46], [7.22, 7.37, 27.31], [3.1, 4.64, 27.1], [6.54, 1.99, 26.57], [2.5, 3.69, 26.75], [6.01, 2.98, 26.3], [1.89, 2.76, 26.39], [1.21, 8.73, 46.57], [5.11, 9.14, 46.58], [0.67, 9.68, 46.2], [4.6, 2.23, 46.22], [0.15, 10.67, 45.79], [4.11, 1.23, 45.83], [1.65, 0.8, 44.99], [5.6, 11.12, 44.97], [7.05, 1.43, 44.51], [3.1, 10.52, 44.47], [6.5, 2.26, 43.9], [2.62, 9.64, 43.88], [5.93, 9.02, 43.31], [2.12, 8.75, 43.32], [5.19, 11.74, 42.4], [1.15, 0.17, 42.44], [4.67, 0.69, 41.74], [0.59, 11.19, 41.85], [4.2, 1.48, 41.02], [0.05, 10.37, 41.22], [5.55, 9.62, 40.71], [1.63, 2.24, 40.79], [2.98, 10.39, 40.5], [7.13, 1.51, 40.29], [2.65, 11.12, 39.64], [6.56, 0.7, 39.64], [2.32, 11.87, 38.81], [5.96, 11.75, 39.03], [0.91, 8.9, 38.38], [5.2, 9.01, 38.14], [0.58, 9.65, 37.55], [4.59, 2.27, 37.53], [0.26, 10.37, 36.69], [4.02, 1.48, 36.89], [1.61, 0.73, 36.38], [5.6, 11.13, 36.46], [6.95, 1.5, 36.17], [3.19, 10.4, 35.96], [6.62, 2.23, 35.31], [2.62, 9.59, 35.31], [6.29, 8.91, 34.48], [2.02, 8.79, 34.7], [4.88, 11.86, 34.05], [1.26, 0.12, 33.81], [4.55, 0.76, 33.22], [0.65, 11.17, 33.2], [4.23, 1.48, 32.36], [0.08, 10.37, 32.56], [5.58, 9.62, 32.05], [1.66, 2.24, 32.13], [3.13, 10.34, 31.73], [7.13, 1.55, 31.65], [2.59, 11.15, 31.08], [6.62, 0.71, 31.02], [2.03, 0.12, 30.47], [6.08, 11.72, 30.42], [1.38, 8.82, 29.54], [4.99, 9.05, 29.55], [0.74, 9.61, 28.96], [4.62, 2.25, 28.91], [0.12, 10.4, 28.36], [4.05, 1.38, 28.36], [1.55, 0.74, 27.97], [5.49, 11.07, 27.96], [7.07, 0.96, 26.85], [3.07, 10.74, 26.88], [6.53, 8.22, 26.86], [2.63, 9.67, 26.62], [5.83, 9.03, 26.41], [2.19, 8.62, 26.38]], "largest_force_eV_per_A": 0.069}, "notes_on_the_results": {"warnings": ["The joined cell has rearranged, moving an atom of F in RbF by 1.4 Å, and another search could end elsewhere.", "In the joined cell, through much of the slab of SrN₆, some distances between neighbours have changed by about 0.3 Å beyond any strain, so it may no longer have the structure that is named."]}, "run_times": ["structure search with the learned potential PET-MAD and D3 (224 atoms): 1,106 s on 16 vCPUs (AMD EPYC).", "r²SCAN+rVV10 potentials and edges of a bulk crystal in our DFT code, 2 runs (2 to 14 atoms): 7 s each on 16 vCPUs (AMD EPYC).", "HSE06 band edges of a bulk crystal in our DFT code, 2 runs (2 to 14 atoms): 4 to 13 s each on 16 vCPUs (AMD EPYC).", "r²SCAN+rVV10 relaxation of a slab in our DFT code, 3 runs (84 to 224 atoms): 22 to 1,276 s each on 16 vCPUs (AMD EPYC, Intel Xeon).", "r²SCAN+rVV10 single point of a slab in our DFT code, 3 runs (84 to 224 atoms): 57 to 450 s each on 16 vCPUs (Intel Xeon)."]}